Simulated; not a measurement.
{"formula": "NaB12CP", "space_group": "Ima2", "property": "Bader charges", "method": {"name": "r²SCAN, with Bader's analysis of the density", "program": "our DFT code", "known_error": "In our tests on over 100 crystals, our DFT code's and VASP's mean charges of an element differed by 0.01 e in the median, and by about 0.3 e at most, in perchlorates, where our DFT code's match a calculation with all the electrons."}, "notes": ["Sites are numbered by element in the order of the structure's list, and are given only where an element's atoms differ by 0.05 e or more.", "A Bader charge is not an oxidation state: in a salt it's usually smaller, and in an alloy it also counts how the atoms share the space.", "Our own script averages the atoms' charges, and gives any maximum of the density on a bond between two like atoms of a non-metal or metalloid to those atoms.", "The remaining notes are on the crystal's structure and ground state.", "The gap in r²SCAN is typically 20 to 30% too narrow, by our tests."], "structure": {"cell": {"a": 5.754, "b": 8.201, "c": 10.252}, "sites": [["Na", "4b", 0.25, 0.0877, 0], ["B", "4b", 0.25, 0.5717, 0.1528], ["B", "4b", 0.25, 0.5934, 0.8315], ["B", "4b", 0.25, 0.7153, 0.4103], ["B", "4b", 0.25, 0.726, 0.5764], ["B", "8c", 0.0067, 0.1968, 0.6612], ["B", "8c", 0.0067, 0.713, 0.8225], ["B", "8c", 0.0871, 0.5918, 0.6847], ["B", "8c", 0.0908, 0.5838, 0.3025], ["C", "4b", 0.25, 0.1198, 0.5969], ["P", "4b", 0.25, 0.115, 0.4134]], "relaxed_in": "r²SCAN", "starting_structure": "a guess, made by putting other elements into another crystal's structure, and relaxing or resizing it with learned potentials"}, "values": {"mean_charges_e": {"Na": 0.85, "B": 0.12, "C": -2.01, "P": -0.34}, "charges_of_unlike_sites_e": {"B1": 0.49, "B2": 0.11, "B3": 0.05, "B4": -0.04, "B5": 0.55, "B6": 0.05, "B7": -0.07, "B8": -0.08}, "mean_basin_volumes_Å3": {"Na": 7.3, "B": 7.1, "C": 13.2, "P": 15.5}}, "ground_state": {"method": "r²SCAN", "program": "our DFT code", "energy_above_hull_meV_per_atom": 0, "magnetic_order": "none"}, "run_times": {"this_property": ["Our DFT code, r²SCAN single point with Bader charges (30 atoms, 192 k-points): 18 s on 16 vCPUs (Intel Xeon)."]}}